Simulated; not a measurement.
{"formula": "MoRu6Al5", "space_group": "Cmmm", "property": "plasma frequency and Fermi velocity", "method": {"name": "r²SCAN", "program": "The DFT code and BoltzTraP2 26.3.1", "known_error": "In our tests on 28 metals, its plasma frequencies missed the measured ones by 13% in the median and were mostly too high, most of all in the magnets Fe and FeSn, at 1.7 and 2.6 times the measured."}, "notes": ["BoltzTraP2 interpolated the bands from 4048 irreducible k-points. The sums over the Fermi surface are at 300 K, without spin–orbit coupling. The plasma frequency is Drude's, unscreened. All electrons are taken to have one mean free path λ, which isn't calculated. Correlations that make electrons heavier are left out."], "values": {"plasma_frequency_eV": 4.3, "rms_fermi_velocity_1e5_m_per_s": 4.1, "resistivity_times_mean_free_path_1e-16_ohm_m2": 13.0, "lowest_plasma_frequency_eV": 3.98, "highest_plasma_frequency_eV": 4.49, "resistivity_times_mean_free_path_along_best_axis_1e-16_ohm_m2": 12.2, "resistivity_times_mean_free_path_along_worst_axis_1e-16_ohm_m2": 14.2}, "structure": {"cell": {"a": 4.249, "b": 12.706, "c": 6.012}, "sites": [["Mo", "2a", 0, 0, 0], ["Ru", "4l", 0, 0.5, 0.2518], ["Ru", "8n", 0, 0.1665, 0.2513], ["Al", "2d", 0, 0, 0.5], ["Al", "4i", 0, 0.3322, 0], ["Al", "4j", 0, 0.3341, 0.5]], "relaxed_in": "r²SCAN", "starting_structure": "a guess, made by putting other elements into a known structure and scaling its cell"}, "ground_state": {"method": "r²SCAN", "program": "dft", "energy_above_hull_meV_per_atom": 0, "magnetic_order": "none"}, "notes_on_the_results": {"notes": ["The plasma frequency is 4.49 eV along a, 4.42 along c and 3.98 along b, with a root mean square of 4.30. On their own k-mesh, these sums have 0.57 states per eV and atom at the Fermi level.", "The resistivity times λ is 12.2 × 10⁻¹⁶ Ω m² along c, 12.7 along a and 14.2 along b, with a harmonic mean of 13.0."]}, "run_times": {"this_property": ["r²SCAN single point with band energies, 13 runs (12 atoms, 270 k-points): from 4 s (bands at 88 k-points) to 28 s (bands at 1,012 k-points) on 16 vCPUs, summing to 3.1 min.", "BoltzTraP2, band interpolation and Boltzmann transport, 4 runs (12 atoms, 7 bands): from 6 s (88 irreducible k-points) to 17 s (1,463 irreducible k-points) on 4 vCPUs (Intel Xeon), summing to 37 s.", "BoltzTraP2, band interpolation and Boltzmann transport (12 atoms, 7 bands, 4,048 irreducible k-points): 75 s on 32 vCPUs (AMD EPYC).", "Together these used 92 vCPU-minutes."]}}